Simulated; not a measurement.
{"formula": "BaCu5Al2", "space_group": "Immm", "property": "Bader charges", "method": {"name": "r²SCAN, with Bader's analysis of the density", "program": "our DFT code", "known_error": "In our tests on over 100 crystals, our DFT code's and VASP's mean charges of an element differed by 0.01 e in the median, and by about 0.3 e at most, in perchlorates, where our DFT code's match a calculation with all the electrons."}, "notes": ["A Bader charge is not an oxidation state: in a salt it's usually smaller, and in an alloy it also counts how the atoms share the space.", "Our own script averages the atoms' charges, and gives any maximum of the density on a bond between two like atoms of a non-metal or metalloid to those atoms.", "Electrons between the atoms, as in an electride, count as an atom's unless the density has a maximum there."], "values": {"mean_charges_e": {"Ba": 1.17, "Cu": -0.67, "Al": 1.09}, "mean_basin_volumes_Å3": {"Ba": 24.4, "Cu": 18.2, "Al": 12.0}}, "structure": {"cell": {"a": 4.082, "b": 6.675, "c": 10.233}, "sites": [["Ba", "2a", 0, 0, 0], ["Cu", "2d", 0.5, 0, 0.5], ["Cu", "8l", 0, 0.1771, 0.3666], ["Al", "4j", 0.5, 0, 0.2635]], "relaxed_in": "r²SCAN", "starting_structure": "a guess, made by putting other elements into a known structure and scaling its cell"}, "ground_state": {"method": "r²SCAN", "program": "our DFT code", "energy_above_hull_meV_per_atom": 219, "magnetic_order": "none"}, "run_times": {"this_property": ["Our DFT code, r²SCAN single point with Bader charges (8 atoms, 648 k-points): 42 s on 4 vCPUs (Intel Xeon)."]}}